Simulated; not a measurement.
{"formula": "Fr3IrF6", "space_group": "C2/m", "property": "orbital make-up of the electronic states", "method": {"name": "r²SCAN, with Löwdin's projections of the states", "program": "our DFT code", "known_error": "In our tests on 61 crystals, our DFT code and VASP agreed within 0.05 eV on a centre and 1 point on a share nine times in ten, but another choice of orbitals often changes a share by 10 to 60% of itself, and typically moves a centre by 0.1 eV, or by 0.3 for an early metal's d and 0.7 for a metal's p."}, "notes": ["Our DFT code projects the states on free atoms' orbitals, made orthogonal by Löwdin's method, and our own script averages over energy, so counts and shares are approximate.", "A shell's centre is the mean energy of the middle 80% of its filled states, over all its element's atoms, and its marks are the means around their 10% and 90% points. Its count includes its share of the bonds, so a formally empty shell has one too.", "What a shell has below the lowest energy that is counted, as in the 2s bands of N, O and F, is left out, so its count can be short.", "Energies are from the valence-band top, and states are counted down to −12 eV. A shell may have gaps between its marks, so its centre is a mean and needn't be a level. Weight in a distant band can pull a mark far out, and the centre too.", "The shares of the highest filled and the lowest empty state are means over any states that are degenerate with them. Those within 0.3 eV can differ, since a flatter band nearby can outweigh that state.", "The rest of the states lies in shells that aren't named, such as most elements' outer s, or in no orbital, as between the atoms. At the lowest empty state it is so large that the named shells are a poor description. Most metals' empty p shells aren't projected on, so their neighbours' counts and shares take in part of that weight.", "These states are calculated without spin–orbit coupling, which would split Ir 5d.", "The remaining notes are on the crystal's structure and ground state.", "Nearly all the compounds of Fr from which the hull is built are copies of like elements' compounds, so a missing competing phase is likelier than usual.", "In our tests on compounds of Rh, Ir, Pd, Pt or Au with oxygen or a halogen, the gap in r²SCAN was typically 30 to 50% narrower than HSE06's, which may itself be too wide.", "With spin–orbit coupling a gap in r²SCAN is usually too narrow, so it needn't be nearer the real one than the gap without."], "caution": "The crystal's structure or ground state is in some doubt; see the notes after the results.", "values": {"filled_shells": {"Ir 5d": {"electrons_per_atom": 7.0, "centre_eV": -1.68, "lower_mark_eV": -6.3, "upper_mark_eV": 0.0}, "F 2p": {"electrons_per_atom": 5.7, "centre_eV": -4.79, "lower_mark_eV": -6.8, "upper_mark_eV": -3.6}}, "shares_within_0.3_eV_of_the_valence_band_top_percent": {"Ir 5d": 77, "F 2p": 21, "the rest": 1}, "shares_within_0.3_eV_of_the_conduction_band_bottom_percent": {"Ir 5d": 61, "F 2p": 20, "the rest": 20}, "shares_of_the_highest_filled_state_percent": {"Ir 5d": 77, "F 2p": 22, "the rest": 1}, "shares_of_the_lowest_empty_state_percent": {"the rest": 100}}, "structure": {"cell": {"a": 11.642, "b": 6.651, "c": 7.079, "beta": 123.76}, "sites": [["Fr", "2a", 0, 0, 0], ["Fr", "4i", 0.2395, 0, 0.7335], ["Ir", "2d", 0, 0.5, 0.5], ["F", "4i", 0.2998, 0, 0.2348], ["F", "8j", 0.0387, 0.2863, 0.3394]], "relaxed_in": "r²SCAN", "starting_structure": "a guess, made by putting other elements into another crystal's structure, with its cell estimated from like compounds, by learned potentials and a fit to DFT's volumes"}, "ground_state": {"method": "r²SCAN", "program": "our DFT code", "energy_above_hull_meV_per_atom": 11, "magnetic_order": "none"}, "notes_on_the_results": {"notes": ["The remaining notes are on the crystal's structure and ground state.", "Started from a learned potential's guess instead, DFT relaxes the crystal into another form, with space group R-3m and 23.65 Å³ per atom, which is 3 meV per atom lower."]}, "run_times": {"this_property": ["Our DFT code, r²SCAN single point with density of states (10 atoms, 5×5×5 k-mesh, 12×12×12 k-mesh for the density of states): 77 s on 16 vCPUs (Intel Xeon)."]}}